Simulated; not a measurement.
{"material": "P6₃/mmc Ti₂GaN(10-11) on I-42m Cu₂CdSiTe₄(001)", "family": "metals on semiconductors and insulators", "design": {"substrate": "Cu2CdSiTe4", "film": "Ti2GaN", "fit": 1}, "method": "One abrupt interface between two stoichiometric slabs in vacuum, at 0 K, with the film strained to the substrate. Indices are on the axes of each space group's standard setting. Each crystal was relaxed beforehand in r²SCAN+rVV10 in VASP. The learned potential PET-MAD ranked its faces and endings, and with D3 chose the arrangement, and but for magnetic metals and some other magnets set the film's thinning and inner displacements and each slab's far face, which DFT holds as they are. r²SCAN+rVV10 in our DFT code (PAW, 480 eV, dipole correction) relaxed up to 6 Å on each side of the interface, and the same atoms of each slab alone, for up to three pairs of endings. The values are those of the pair with the highest work of separation less the cost of its two cuts, which is the potential's less what the bare slabs gain in DFT. Band edges are those of the unstrained bulk crystals in HSE06, plus any spin–orbit shift from r²SCAN in VASP, lined up by the atoms' potentials in each slab's middle, and followed to the interface along any field there.", "check_against_measurements": {"summary": "The barriers were compared with published measurements on 249 pairs, whatever face was measured and with a pair's two barriers related by its measured gap, and were 0.45 eV off for electrons and 0.53 for holes (root mean square), with the largest misses on wide gaps. Their differences between two substrates under one metal beat predicting none, though for electrons only narrowly without the gaps of over 5 eV, but those between two metals on one substrate didn't: they were 0.44 eV off against 0.38, though 70% of those measured at 0.2 eV or more had the right sign. The works were compared with those of 62 pairs, mostly from liquid drops on ceramics or glass and then raised by 28% (the median by which the solid metals' calculated surface energies exceed their liquids' measured surface tensions), and were 0.76 J/m² too high on average, most of all on nitrides, SiC and diamond, and their differences were worse than predicting none (1.04 against 0.54 J/m²). The dipole is unchecked. Where two metals' barriers were calculated to differ by 0.65 eV or more, the measured difference was typically a third of that, so a ranking of metals is the calculation's, and may not hold in real contacts. The 25 electron barriers that were calculated at 0.6 eV or less, with 1.5 eV or more for holes, were 0.5 eV too low on average. About a fifth of the library was added after this comparison: most of its magnets, ordered alloys and semimetals, every crystal of over 24 atoms, and those with Pr, Nd or a noble gas. Eleven electron barriers with those metals, seven of them Cr's, were then 0.77 eV off, or 0.43 without Cr on BN, which was 2.2 eV too low. Three more were stopped unfinished.", "properties": {"electron barrier": {"bar": "missed, with an error in a change of substrate of 0.63 eV, against a bar of 0.40 and 1.31 for predicting no change", "least_change_taken_as_resolved": "0.65 eV"}, "hole barrier": {"bar": "missed, with an error in a change of substrate of 0.80 eV, against a bar of 0.40 and 1.71 for predicting no change", "least_change_taken_as_resolved": "0.8 eV"}}, "failed": {"a barrier's change between two metals on one substrate": "an error of 0.44 eV, against a bar of 0.40 and 0.38 for predicting no change", "work of separation": "an error in a change of 1.04 J/m², against a bar of 0.45 and 0.54 for predicting no change"}}, "warnings": ["Nothing tests how far the two crystals would react in time, or whether this interface could be grown. Other faces, endings or oxygen contents can give very different values."], "caution": "Some of these results are doubtful; see the notes after them.", "substrate": {"formula": "Cu2CdSiTe4", "space_group": "I-42m", "lattice_lengths_A": [6.119, 6.119, 11.788], "face": "(001)", "cells_in_the_ending": 1, "outer_planes_before_relaxing": "Cu, Te₂ at 1.4 Å, CdSi at 2.9 Å (the cut goes through a plane of Cu₂, and leaves it partly filled, with Cu)", "on_the_relaxed_bare_face": "each element's outermost atom lies at a depth of 0.0 Å for Cu, 0.0 Å for Te, 1.6 Å for Cd and 1.7 Å for Si", "hse06_gap_eV": 1.14, "r2scan_rvv10_gap_without_spin_orbit_coupling_eV": 0.75, "spin_orbit_coupling_included": true, "bare_ionisation_energy_eV": 4.85, "bare_electron_affinity_eV": 3.71}, "film": {"formula": "Ti2GaN", "space_group": "P6_3/mmc", "lattice_lengths_A": [2.993, 2.993, 13.243], "face": "(10-11)", "cells_in_the_ending": 1, "outer_planes_before_relaxing": "Ga, Ti at 0.4 Å, TiN at 1.0 Å, Ti at 1.3 Å", "on_the_relaxed_bare_face": "each element's outermost atom lies at a depth of 0.0 Å for Ga, 0.5 Å for Ti and 1.0 Å for N", "note": "The lattice lengths are the unstrained crystal's, and the bare levels the strained film's.", "bare_work_function_eV": 3.95}, "fit": "3 cells of Ti₂GaN(10-11) on 3 of Cu₂CdSiTe₄(001), with [1-210] along [110], in 112.3 Å² and 216 atoms; the film is strained by −3.6% and −3.8% in the plane and +2.2% along its normal", "values": {"electron_barrier_eV": 0.55, "hole_barrier_eV": 0.59, "work_of_separation_J_per_m2": 1.14, "shortest_distance_across_A": 2.51, "interface_dipole_eV": -0.31}, "standard_errors": {}, "definitions": {"electron_barrier_eV": "The substrate's conduction edge less the Fermi level.", "hole_barrier_eV": "The Fermi level less the substrate's valence edge.", "work_of_separation_J_per_m2": "The energy to part the interface into two relaxed slabs, with the film still strained.", "shortest_distance_across_A": "The shortest distance between an atom of the substrate and one of the film.", "interface_dipole_eV": "How far joining raises the film's levels against the substrate's, from where a common vacuum level puts them."}, "search": ["the learned potential PET-MAD, with D3's dispersion, relaxed 32 placings of 2 pairs of endings, and has a work of separation of 1.29 J/m² for this one", "Cu₂CdSiTe₄ ends, before relaxing and in one cell of its face, in Cu, Te₂ at 1.4 Å, CdSi at 2.9 Å (the cut goes through a plane of Cu₂, and leaves it partly filled, with Cu)", "Ti₂GaN ends, before relaxing and in one cell of its face, in Ga, Ti at 0.4 Å, TiN at 1.0 Å, Ti at 1.3 Å"], "other_endings": ["in the same DFT with Ti₂GaN ending in GaN, Ti at 0.6 Å, TiN at 1.2 Å, Ti at 1.5 Å, which ranks 0.34 J/m² behind: electron barrier 0.55 eV, hole barrier 0.59 eV, dipole +0.19 eV and work of separation 0.81 J/m², with a bare work function of 4.45 eV for Ti₂GaN and N–Cu nearest across (its joined cell's furthest atom, of Cu, moved 1.47 Å; less sure, for a rearranged joined cell, a rearranged bare slab and the start of a reaction or of mixing)"], "bonding": "shortest distance across 2.51 Å (Ga–Cu, the film's atom first); contacts within 1.17 times their covalent radii and 0.7 Å of both atoms' shortest: Ga–Cu 3.6 per nm² at 2.51–2.57 Å, Ti–Cu 7.1 per nm² at 2.52–3.03 Å, Ti–Te 4.5 per nm² at 2.63–2.97 Å, Ga–Te 0.9 per nm² at 2.82 Å", "structure": {"cell_A": [[6.119, 6.119, 0.0], [-12.239, 6.119, 0.0], [0.0, 0.0, 50.4]], "symbols": "Cu Te Te Cd Si Te Te Cu Cu Te Te Cd Si Te Te Cu Cu Te Te Cd Si Te Te Cu Cu Te Te Cd Si Te Te Cu Cu Te Te Cd Si Te Te Cu Cu Te Te Cd Si Te Te Cu Cu Te Te Cd Si Te Te Cu Cu Te Te Cd Si Te Te Cu Cu Te Te Cd Si Te Te Cu Cu Te Te Cd Si Te Te Cu Cu Te Te Cd Si Te Te Cu Cu Te Te Cd Si Te Te Cu N Ga Ti Ti N Ti Ti Ga N Ga Ti Ti N Ti Ti Ga N Ga Ti Ti N Ti Ti Ga N Ga Ti Ti N Ti Ti Ga N Ga Ti Ti N Ti Ti Ga N Ga Ti Ti N Ti Ti Ga N Ga Ti Ti N Ti Ti Ga N Ga Ti Ti N Ti Ti Ga N Ga Ti Ti N Ti Ti Ga N Ga Ti Ti N Ti Ti Ga N Ga Ti Ti N Ti Ti Ga N Ga Ti Ti N Ti Ti Ga N Ga Ti Ti N Ti Ti Ga N Ga Ti Ti N Ti Ti Ga N Ga Ti Ti N Ti Ti Ga", "substrate_atoms": 96, "positions_from_the_learned_potential_A": [[-9.18, 6.15, 7.4], [-4.92, 10.72, 7.4], [-1.18, 7.66, 7.41], [-3.07, 9.17, 8.94], [-6.12, 6.12, 9.04], [-7.55, 4.71, 10.61], [-4.7, 7.52, 10.61], [-0.0, 9.18, 11.96], [-9.18, 6.12, 11.96], [-1.65, 7.77, 13.32], [-4.46, 10.58, 13.32], [-6.12, 6.12, 14.91], [-3.06, 9.18, 14.91], [-4.46, 7.77, 16.5], [-7.77, 4.46, 16.5], [-9.18, 6.12, 17.86], [-0.0, 9.18, 17.86], [-4.71, 10.83, 19.21], [-1.4, 7.52, 19.21], [-3.06, 9.18, 20.8], [-6.12, 6.12, 20.8], [-7.52, 4.71, 22.39], [-4.71, 7.52, 22.39], [-0.0, 9.18, 23.75], [-9.18, 6.12, 23.75], [-1.55, 7.66, 25.04], [-4.51, 10.63, 25.11], [-5.98, 6.24, 26.27], [-3.0, 9.14, 26.46], [-4.09, 7.48, 27.99], [-7.57, 4.46, 27.8], [-6.0, 8.87, 28.82], [3.05, 6.15, 7.4], [1.2, 4.6, 7.4], [-7.3, 7.66, 7.41], [3.05, 3.06, 8.94], [-0.0, 0.0, 9.04], [4.69, 4.71, 10.61], [-10.82, 7.52, 10.61], [-6.12, 9.18, 11.96], [3.06, 6.12, 11.96], [-7.77, 7.77, 13.32], [1.65, 4.46, 13.32], [6.12, 6.12, 14.91], [3.06, 3.06, 14.91], [1.65, 1.65, 16.5], [4.46, 4.46, 16.5], [3.06, 6.12, 17.86], [-6.12, 9.18, 17.86], [1.4, 4.71, 19.21], [-7.52, 7.52, 19.21], [3.06, 3.06, 20.8], [6.12, 6.12, 20.8], [4.71, 4.71, 22.39], [-10.83, 7.52, 22.39], [-6.12, 9.18, 23.75], [3.06, 6.12, 23.75], [-7.91, 7.89, 25.1], [1.53, 4.56, 25.25], [0.1, 0.14, 26.82], [2.95, 3.12, 26.82], [1.47, 1.97, 28.66], [4.5, 4.53, 28.34], [-0.39, 3.38, 30.23], [-3.06, 6.15, 7.4], [-4.92, 4.6, 7.4], [-1.18, 1.54, 7.41], [-3.07, 3.06, 8.94], [-0.0, 6.12, 9.04], [-1.43, 4.71, 10.61], [1.42, 7.52, 10.61], [-0.0, 3.06, 11.96], [-3.06, 6.12, 11.96], [-1.65, 1.65, 13.32], [-4.46, 4.46, 13.32], [-0.0, 6.12, 14.91], [-3.06, 3.06, 14.91], [1.65, 7.77, 16.5], [-1.65, 4.46, 16.5], [-3.06, 6.12, 17.86], [-0.0, 3.06, 17.86], [-4.71, 4.71, 19.21], [-1.4, 1.4, 19.21], [-3.06, 3.06, 20.8], [-0.0, 6.12, 20.8], [-1.4, 4.71, 22.39], [1.4, 7.52, 22.39], [-0.0, 3.06, 23.75], [-3.06, 6.12, 23.75], [-1.62, 1.64, 25.17], [-4.34, 4.34, 25.04], [-0.58, 5.7, 26.9], [-3.56, 2.5, 26.73], [0.65, 6.82, 29.19], [-2.28, 4.02, 28.59], [-0.43, 9.24, 29.68], [-5.8, 6.57, 43.0], [-4.34, 3.06, 42.94], [-1.76, 2.53, 42.48], [-7.4, 6.13, 42.18], [4.24, 6.72, 42.0], [-4.72, 5.49, 41.82], [-0.03, 0.79, 41.24], [-7.67, 8.44, 40.78], [-6.39, 5.11, 40.68], [-3.04, 3.79, 40.49], [3.62, 7.34, 39.99], [-6.0, 6.76, 39.53], [-0.58, 1.34, 39.34], [-5.35, 4.07, 39.18], [5.41, 5.55, 38.67], [-8.34, 7.06, 38.28], [-4.99, 5.75, 38.06], [-3.7, 2.42, 37.88], [-1.14, 1.89, 37.41], [-6.69, 5.4, 36.96], [4.86, 6.1, 36.76], [-3.98, 4.76, 36.56], [-9.52, 8.24, 36.12], [-6.97, 7.71, 35.6], [-5.66, 4.4, 35.46], [-2.35, 3.08, 35.27], [4.32, 6.64, 34.85], [-5.29, 6.07, 34.35], [0.11, 0.65, 34.19], [-4.65, 3.4, 33.96], [-8.16, 8.92, 33.53], [-7.65, 6.35, 33.01], [-4.26, 5.04, 32.84], [-2.93, 1.77, 32.69], [-0.41, 1.18, 32.26], [-5.94, 4.68, 31.79], [-8.79, 9.53, 31.56], [-3.24, 4.02, 31.26], [-8.94, 7.64, 30.89], [-6.33, 7.03, 30.58], [-7.84, 4.53, 43.0], [-0.26, 7.14, 42.94], [2.32, 6.61, 42.48], [-3.33, 10.21, 42.18], [2.2, 4.68, 42.0], [-6.76, 3.45, 41.82], [4.05, 4.87, 41.24], [-9.71, 6.4, 40.78], [-2.31, 9.19, 40.68], [1.04, 7.87, 40.49], [1.58, 5.3, 39.99], [-8.04, 4.72, 39.53], [3.5, 5.42, 39.34], [-1.27, 8.15, 39.18], [3.37, 3.51, 38.67], [-4.26, 11.14, 38.28], [-7.03, 3.71, 38.06], [0.38, 6.5, 37.88], [2.94, 5.97, 37.41], [-2.61, 9.48, 36.96], [2.82, 4.06, 36.76], [0.1, 8.84, 36.56], [-11.57, 6.21, 36.13], [-9.01, 5.68, 35.67], [-1.59, 8.48, 35.47], [1.75, 7.17, 35.22], [2.28, 4.59, 34.86], [-7.35, 4.05, 34.38], [4.19, 4.73, 34.19], [-0.58, 7.47, 33.98], [-10.19, 6.88, 33.57], [-3.57, 10.45, 33.1], [-0.2, 9.14, 32.9], [1.06, 5.75, 32.76], [3.63, 5.29, 32.29], [-1.9, 8.79, 31.87], [-10.75, 7.41, 31.66], [0.88, 8.07, 31.51], [-10.95, 5.58, 30.97], [-8.35, 4.99, 30.38], [-3.76, 8.61, 43.0], [-2.3, 5.1, 42.94], [0.28, 4.57, 42.48], [-5.37, 8.17, 42.18], [0.16, 2.64, 42.0], [-2.68, 7.53, 41.82], [2.01, 2.83, 41.24], [-5.63, 10.48, 40.78], [-4.35, 7.15, 40.68], [-1.0, 5.83, 40.49], [-0.46, 3.26, 39.99], [-3.96, 8.8, 39.53], [1.46, 3.38, 39.34], [-3.31, 6.11, 39.18], [1.33, 1.47, 38.67], [-6.3, 9.1, 38.28], [-2.95, 7.79, 38.06], [-1.66, 4.46, 37.88], [0.9, 3.93, 37.41], [-4.65, 7.44, 36.96], [0.78, 2.02, 36.76], [-1.94, 6.8, 36.56], [-7.48, 10.28, 36.12], [-4.91, 9.77, 35.61], [-3.62, 6.42, 35.45], [-0.27, 5.15, 35.27], [0.23, 2.58, 34.83], [-3.27, 8.1, 34.36], [2.15, 2.69, 34.19], [-2.59, 5.41, 33.92], [-6.14, 10.97, 33.54], [-5.58, 8.4, 32.97], [-2.23, 7.07, 32.84], [-0.95, 3.75, 32.61], [1.6, 3.21, 32.25], [-3.89, 6.69, 31.76], [-6.74, 11.59, 31.54], [-1.16, 6.07, 31.31], [-6.93, 9.71, 30.98], [-4.22, 9.12, 30.56]], "relaxed_positions_A": [[-9.18, 6.15, 7.4], [-4.92, 10.72, 7.4], [-1.18, 7.66, 7.41], [-3.07, 9.17, 8.94], [-6.12, 6.12, 9.04], [-7.55, 4.71, 10.61], [-4.7, 7.52, 10.61], [0.0, 9.18, 11.96], [-9.18, 6.12, 11.96], [-1.65, 7.77, 13.32], [-4.46, 10.58, 13.32], [-6.12, 6.12, 14.91], [-3.06, 9.18, 14.91], [-4.46, 7.77, 16.5], [-7.77, 4.46, 16.5], [-9.18, 6.12, 17.86], [0.0, 9.18, 17.86], [-4.71, 10.83, 19.21], [-1.4, 7.52, 19.21], [-3.06, 9.18, 20.8], [-6.12, 6.12, 20.8], [-7.52, 4.71, 22.39], [-4.71, 7.52, 22.39], [0.0, 9.18, 23.75], [-9.18, 6.12, 23.75], [-1.55, 7.67, 25.05], [-4.51, 10.62, 25.08], [-5.94, 6.28, 26.28], [-2.99, 9.16, 26.47], [-4.05, 7.48, 28.0], [-7.77, 4.69, 27.8], [-6.03, 8.81, 28.83], [3.05, 6.15, 7.4], [1.2, 4.6, 7.4], [-7.3, 7.66, 7.41], [3.05, 3.06, 8.94], [-0.0, 0.0, 9.04], [4.69, 4.71, 10.61], [-10.82, 7.52, 10.61], [-6.12, 9.18, 11.96], [3.06, 6.12, 11.96], [-7.77, 7.77, 13.32], [1.65, 4.46, 13.32], [6.12, 6.12, 14.91], [3.06, 3.06, 14.91], [1.65, 1.65, 16.5], [4.46, 4.46, 16.5], [3.06, 6.12, 17.86], [-6.12, 9.18, 17.86], [1.4, 4.71, 19.21], [-7.52, 7.52, 19.21], [3.06, 3.06, 20.8], [6.12, 6.12, 20.8], [4.71, 4.71, 22.39], [-10.83, 7.52, 22.39], [-6.12, 9.18, 23.75], [3.06, 6.12, 23.75], [-7.91, 7.9, 25.09], [1.53, 4.56, 25.24], [0.14, 0.15, 26.8], [2.99, 3.16, 26.81], [1.52, 2.01, 28.63], [4.54, 4.55, 28.32], [-0.51, 3.3, 30.3], [-3.06, 6.15, 7.4], [-4.92, 4.6, 7.4], [-1.18, 1.54, 7.41], [-3.07, 3.06, 8.94], [-0.0, 6.12, 9.04], [-1.43, 4.71, 10.61], [1.42, 7.52, 10.61], [0.0, 3.06, 11.96], [-3.06, 6.12, 11.96], [-1.65, 1.65, 13.32], [-4.46, 4.46, 13.32], [0.0, 6.12, 14.91], [-3.06, 3.06, 14.91], [1.65, 7.77, 16.5], [-1.65, 4.46, 16.5], [-3.06, 6.12, 17.86], [0.0, 3.06, 17.86], [-4.71, 4.71, 19.21], [-1.4, 1.4, 19.21], [-3.06, 3.06, 20.8], [0.0, 6.12, 20.8], [-1.4, 4.71, 22.39], [1.4, 7.52, 22.39], [0.0, 3.06, 23.75], [-3.06, 6.12, 23.75], [-1.61, 1.64, 25.17], [-4.35, 4.34, 25.04], [-0.61, 5.62, 26.85], [-3.56, 2.47, 26.74], [0.38, 7.11, 29.07], [-2.33, 4.04, 28.65], [-0.51, 9.46, 29.63], [-5.79, 6.54, 43.07], [-4.33, 3.04, 43.01], [-1.75, 2.5, 42.55], [-7.4, 6.11, 42.25], [4.25, 6.7, 42.07], [-4.71, 5.46, 41.89], [-0.02, 0.76, 41.31], [-7.66, 8.42, 40.85], [-6.38, 5.09, 40.74], [-3.03, 3.77, 40.56], [3.63, 7.31, 40.06], [-5.99, 6.73, 39.6], [-0.57, 1.31, 39.4], [-5.34, 4.05, 39.24], [5.42, 5.52, 38.73], [-8.33, 7.04, 38.35], [-4.98, 5.73, 38.13], [-3.69, 2.4, 37.95], [-1.13, 1.87, 37.48], [-6.68, 5.38, 37.03], [4.87, 6.08, 36.83], [-3.97, 4.73, 36.63], [-9.52, 8.23, 36.17], [-6.95, 7.69, 35.67], [-5.65, 4.37, 35.53], [-2.33, 3.07, 35.37], [4.32, 6.62, 34.9], [-5.29, 6.05, 34.41], [0.12, 0.63, 34.23], [-4.64, 3.37, 34.01], [-8.16, 8.9, 33.57], [-7.63, 6.34, 33.07], [-4.25, 5.02, 32.9], [-2.97, 1.73, 32.78], [-0.42, 1.18, 32.31], [-5.93, 4.66, 31.86], [-8.81, 9.52, 31.57], [-3.22, 4.0, 31.32], [-8.94, 7.61, 30.94], [-6.31, 7.03, 30.62], [-7.83, 4.5, 43.07], [-0.25, 7.12, 43.01], [2.32, 6.58, 42.55], [-3.32, 10.19, 42.25], [2.21, 4.66, 42.07], [-6.75, 3.42, 41.89], [4.06, 4.84, 41.31], [-9.7, 6.38, 40.85], [-2.3, 9.17, 40.74], [1.05, 7.85, 40.56], [1.59, 5.27, 40.06], [-8.03, 4.69, 39.6], [3.51, 5.39, 39.4], [-1.26, 8.13, 39.24], [3.38, 3.48, 38.73], [-4.25, 11.12, 38.35], [-7.02, 3.69, 38.13], [0.39, 6.48, 37.95], [2.95, 5.95, 37.48], [-2.6, 9.46, 37.03], [2.83, 4.04, 36.83], [0.11, 8.81, 36.63], [-11.56, 6.19, 36.17], [-8.99, 5.66, 35.71], [-1.59, 8.46, 35.53], [1.76, 7.15, 35.33], [2.29, 4.57, 34.91], [-7.34, 4.02, 34.42], [4.2, 4.7, 34.24], [-0.59, 7.45, 34.03], [-10.19, 6.86, 33.6], [-3.54, 10.41, 33.12], [-0.19, 9.11, 32.94], [1.06, 5.77, 32.84], [3.63, 5.27, 32.33], [-1.86, 8.72, 31.85], [-10.78, 7.42, 31.65], [0.85, 8.07, 31.47], [-10.93, 5.55, 31.06], [-8.36, 5.01, 30.53], [-3.75, 8.58, 43.07], [-2.29, 5.08, 43.01], [0.28, 4.54, 42.55], [-5.36, 8.15, 42.25], [0.17, 2.62, 42.07], [-2.68, 7.5, 41.89], [2.02, 2.8, 41.31], [-5.62, 10.46, 40.85], [-4.34, 7.13, 40.74], [-0.99, 5.81, 40.56], [-0.45, 3.23, 40.06], [-3.95, 8.77, 39.6], [1.47, 3.35, 39.4], [-3.3, 6.09, 39.24], [1.34, 1.44, 38.73], [-6.29, 9.08, 38.35], [-2.94, 7.77, 38.13], [-1.65, 4.44, 37.95], [0.91, 3.91, 37.48], [-4.64, 7.42, 37.03], [0.79, 2.0, 36.83], [-1.93, 6.77, 36.63], [-7.47, 10.26, 36.16], [-4.91, 9.74, 35.67], [-3.61, 6.4, 35.52], [-0.28, 5.12, 35.37], [0.23, 2.56, 34.88], [-3.26, 8.08, 34.41], [2.16, 2.66, 34.23], [-2.59, 5.39, 33.99], [-6.12, 10.93, 33.58], [-5.58, 8.36, 33.04], [-2.22, 7.05, 32.9], [-0.96, 3.75, 32.72], [1.59, 3.2, 32.28], [-3.87, 6.66, 31.81], [-6.75, 11.58, 31.57], [-1.17, 6.05, 31.35], [-6.93, 9.69, 31.01], [-4.26, 9.07, 30.62]], "largest_force_eV_per_A": 0.026}, "notes_on_the_results": {"known_limit": "Against measurements of liquid metals on crystals with a gap, this method's works of separation did worse than predicting no change. They are those of ideal, clean faces, and can be many times the measured ones, above all on diamond, SiC and nitrides. Our DFT code often warns that a k-mesh, which is shifted off Γ, lacks the crystal's symmetry. For 107 bulk crystals with that warning, the HSE06 gaps were within 0.1 eV of VASP's. Its effect on the slabs is untested. ", "warnings": ["Cu₂CdSiTe₄'s bare levels, and so the dipole, are those of its partly filled plane, and may be far from a real surface's. So may the line-up, where the crystals hardly bond.", "The joined cell has rearranged, moving an atom of Te in Cu₂CdSiTe₄ by 1.6 Å, and another search could end elsewhere.", "Alone, the slab of Cu₂CdSiTe₄ has rearranged, moving an atom of Cu by 1.3 Å. Its bare levels are that slab's, and the work is measured against it."]}, "run_times": ["structure search with the learned potential PET-MAD and D3 (216 atoms): 523 s on 16 vCPUs (AMD EPYC).", "r²SCAN+rVV10 potentials and edges of a bulk crystal in our DFT code (8 atoms): 8 s on 16 vCPUs (AMD EPYC).", "HSE06 band edges of a bulk crystal in our DFT code (8 atoms): 15 s on 16 vCPUs (AMD EPYC).", "r²SCAN+rVV10 relaxation of a slab in our DFT code, 5 runs (96 to 216 atoms): 130 to 1,862 s each on 16 vCPUs (Intel Xeon).", "r²SCAN+rVV10 single point of a slab in our DFT code, 2 runs (216 atoms): 1,031 to 1,303 s each on 60 vCPUs (Intel Xeon).", "r²SCAN+rVV10 single point of a slab in our DFT code, 3 runs (96 to 120 atoms): 161 to 341 s each on 16 vCPUs (AMD EPYC, Intel Xeon)."]}